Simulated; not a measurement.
{"formula": "Y2Au3In", "space_group": "Fmmm", "property": "plasma frequency and Fermi velocity", "method": {"name": "r²SCAN", "program": "The DFT code and BoltzTraP2 26.3.1", "known_error": "In our tests on 28 metals, its plasma frequencies missed the measured ones by 13% in the median and were mostly too high, most of all in the magnets Fe and FeSn, at 1.7 and 2.6 times the measured."}, "notes": ["The sums over the Fermi surface are at 300 K, without spin–orbit coupling. The plasma frequency is Drude's, unscreened. All electrons are taken to have one mean free path λ, which isn't calculated. Correlations that make electrons heavier are left out."], "caution": "Some of these results are doubtful; see the notes after them.", "values": {"plasma_frequency_eV": 4.38, "rms_fermi_velocity_1e5_m_per_s": 5.73, "resistivity_times_mean_free_path_1e-16_ohm_m2": 16.2, "lowest_plasma_frequency_eV": 3.95, "highest_plasma_frequency_eV": 4.97, "resistivity_times_mean_free_path_along_best_axis_1e-16_ohm_m2": 12.1, "resistivity_times_mean_free_path_along_worst_axis_1e-16_ohm_m2": 19.6}, "structure": {"cell": {"a": 6.82, "b": 9.461, "c": 16.415}, "sites": [["Y", "8f", 0.25, 0.25, 0.25], ["Y", "8g", 0.2421, 0, 0], ["Au", "8i", 0, 0, 0.168], ["Au", "16m", 0, 0.2476, 0.4163], ["In", "8i", 0, 0, 0.334]], "relaxed_in": "r²SCAN", "starting_structure": "a guess, made by putting other elements into a known structure and scaling its cell"}, "ground_state": {"method": "r²SCAN", "program": "dft", "energy_above_hull_meV_per_atom": 92, "magnetic_order": "none"}, "notes_on_the_results": {"notes": ["The plasma frequency is 4.97 eV along a, 4.15 along c and 3.95 along b, with a root mean square of 4.38. On their own k-mesh, these sums have 0.49 states per eV and atom at the Fermi level.", "The resistivity times λ is 12.1 × 10⁻¹⁶ Ω m² along a, 19.4 along c and 19.6 along b, with a harmonic mean of 16.2.", "A check of the slopes at some points suggests that the interpolation makes the plasma frequency about 4% too low."]}, "run_times": {"this_property": ["r²SCAN single point with band energies, 35 runs (12 atoms, 189 k-points): from 11 s (bands at 147 k-points) to 2.1 min (bands at 1,009 k-points) on 16 vCPUs, summing to 27 min.", "BoltzTraP2, band interpolation and Boltzmann transport, 5 runs (12 atoms, 8 bands): from 8 s (66 irreducible k-points) to 68 s (2,526 irreducible k-points) on 4 vCPUs (AMD EPYC), summing to 2.0 min.", "BoltzTraP2, band interpolation and Boltzmann transport, 2 runs (12 atoms, 8 bands): 3.7 min (7,145 irreducible k-points) and 15 min (15,136 irreducible k-points) on 32 vCPUs (AMD EPYC).", "Together these used 17 vCPU-hours."]}}